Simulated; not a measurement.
{"formula": "Ga2Al2Sb2O9", "space_group": "Pbam", "property": "dielectric response", "method": {"name": "r²SCAN perturbation theory, at 0 K", "program": "dft", "known_error": "In our tests against measurements, in r²SCAN, electronic permittivities of main-group and closed-shell compounds were typically 4% too high (65 crystals), and static ones under 20 were 4% off (85, mostly measured at room temperature)."}, "notes": ["The indices and the reflectance, at normal incidence, hold well below the gap and above the vibrations, and the polarisability is by Clausius and Mossotti's relation. A single permittivity is a mean over directions, and the single index and the reflectance follow from the mean electronic permittivity. The principal indices are listed lowest first, and the birefringence is their spread.", "Tensors have x along a and y in the plane of a and b, and a Born tensor is that of the atom at its site's listed position, with a row for each direction of the field. An element's sites are numbered in the structure's order.", "The listed frequencies are harmonic, at Γ and transverse, with each degenerate set given once. Stability away from Γ wasn't calculated.", "The values leave out spin–orbit coupling.", "The remaining notes are on the crystal's structure and ground state.", "The gap in r²SCAN is typically 20 to 30% too narrow, by our tests."], "caution": "Some of these results are doubtful; see the notes after them.", "values": {"static_permittivity": 13.9, "electronic_permittivity": 3.95, "ionic_permittivity": 9.9, "refractive_index": 1.99, "principal_refractive_indices": [1.964, 1.977, 2.021], "birefringence": 0.057, "reflectance_below_the_gap": 0.109, "electronic_polarisability_Å3_per_formula_unit": 21.6, "static_permittivity_tensor": [[11.5, 0, 0], [0, 15.4, 0], [0, 0, 14.7]], "electronic_permittivity_tensor": [[3.91, 0, 0], [0, 4.08, 0], [0, 0, 3.86]], "born_charges_e": [{"site": "Ga", "mean": 3.08, "tensor": [[2.95, -0.26, 0], [-0.12, 3.02, 0], [0, 0, 3.25]]}, {"site": "Al", "mean": 3.06, "tensor": [[3.14, 0.1, 0], [0.06, 2.93, 0], [0, 0, 3.1]]}, {"site": "Sb", "mean": 3.64, "tensor": [[3.58, -0.65, 0], [-0.86, 4.32, 0], [0, 0, 3.03]]}, {"site": "O1", "mean": -2.18, "tensor": [[-2.29, 0.8, 0], [0.72, -2.29, 0], [0, 0, -1.95]]}, {"site": "O2", "mean": -2.06, "tensor": [[-2.37, 0.31, 0], [0.35, -1.65, 0], [0, 0, -2.15]]}, {"site": "O3", "mean": -2.37, "tensor": [[-1.88, 0.21, 0], [-0.36, -3.7, 0], [0, 0, -1.52]]}, {"site": "O4", "mean": -2.13, "tensor": [[-2.14, 0.02, -0.45], [-0.14, -1.89, 0.41], [-0.74, 0.45, -2.37]]}], "infrared_active_frequencies_cm-1": [97, 102, 113, 129, 147, 164, 168, 174, 180, 186, 228, 248, 249, 289, 307, 341, 384, 393, 440, 453, 466, 482, 484, 490, 518, 563, 605, 613, 621, 642, 707, 710, 731, 732, 886, 890], "permittivity_that_each_adds": [1.78, 0.86, 0.36, 0.02, 0.59, 0.06, 0.37, 0.57, 0.2, 0.01, 0.11, 0.06, 0.8, 0.34, 0.21, 0.62, 0.01, 0.02, 0.1, 0.17, 0.23, 0.17, 0.0, 0.89, 0.49, 0.29, 0.02, 0.06, 0.0, 0.21, 0.05, 0.07, 0.1, 0.02, 0.03, 0.01], "other_optical_frequencies_cm-1": [83, 97, 103, 124, 130, 132, 136, 162, 171, 196, 204, 211, 220, 227, 237, 249, 270, 281, 282, 315, 320, 332, 340, 353, 387, 389, 392, 403, 406, 414, 415, 494, 499, 506, 508, 531, 539, 552, 555, 580, 603, 610, 635, 636, 650, 654, 657, 753, 758, 808, 827], "highest_polar_longitudinal_frequency_cm-1": 905}, "structure": {"cell": {"a": 7.917, "b": 8.019, "c": 5.738}, "sites": [["Ga", "4g", 0.155, 0.3372, 0], ["Al", "4e", 0, 0, 0.2419], ["Sb", "4h", 0.1801, 0.6673, 0.5], ["O", "2c", 0, 0.5, 0], ["O", "4g", 0.1234, 0.904, 0], ["O", "4h", 0.1365, 0.919, 0.5], ["O", "8i", 0.1399, 0.1956, 0.2581]], "relaxed_in": "r²SCAN", "starting_structure": "a guess, made by putting other elements into another crystal's structure, and relaxing or resizing it with learned potentials"}, "ground_state": {"method": "r²SCAN", "program": "dft", "energy_above_hull_meV_per_atom": 0, "magnetic_order": "none"}, "notes_on_the_results": {"notes": ["The k-mesh may be coarse for the vibrations. It wasn't refined further, since a small error in their forces would change the static permittivity by under 4%.", "Of the 9.90 that the ions add to the mean permittivity, 1.78 comes from the vibration at 97 cm⁻¹ (kinetic energy 98% O), 0.89 from that at 490 cm⁻¹ (64% Al and 34% O) and 0.86 from that at 102 cm⁻¹ (50% O, 29% Sb and 16% Ga). The polar vibrations' mean frequency, weighted by what each adds and taken over inverse squares, is 156 cm⁻¹.", "The lowest optical vibration's kinetic energy is 52% O, 32% Sb and 14% Ga, and the highest one's 92% O.", "The structure's symmetry forbids piezoelectricity."]}, "run_times": {"this_property": ["r²SCAN DFPT Γ-point phonons, permittivity and Born charges with their ground state (30 atoms, 24 k-points, further k-points of its own for the field's response): 78 s on 16 vCPUs (AMD EPYC)."]}}